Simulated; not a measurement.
{"material": "Pmn2₁ Cu₃PSe₄(010) on Cmce FeSi₂(110)", "family": "junctions of semiconductors and insulators", "design": {"substrate": "FeSi2", "film": "Cu3PSe4", "fit": 1}, "method": "One abrupt interface between two stoichiometric slabs in vacuum, at 0 K, with the film strained to the substrate. Indices are on the axes of each space group's standard setting. Each crystal was relaxed beforehand in r²SCAN+rVV10 in VASP. The learned potential PET-MAD ranked its faces and endings, and with D3 chose the arrangement, and but for magnetic metals and some other magnets set the film's thinning and inner displacements and each slab's far face, which DFT holds as they are. r²SCAN+rVV10 in our DFT code (PAW, 480 eV, dipole correction) relaxed up to 6 Å on each side of the interface, and the same atoms of each slab alone, for up to three pairs of endings. The values are those of the pair with the highest work of separation less the cost of its two cuts, which is the potential's less what the bare slabs gain in DFT. Band edges are those of the unstrained bulk crystals in HSE06, plus any spin–orbit shift from r²SCAN in VASP, lined up by the atoms' potentials in each slab's middle, and followed to the interface along any field there.", "check_against_measurements": {"summary": "The valence offsets were compared with published measurements on 103 pairs, whatever face was measured, and the conduction offsets on 40, many of them derived from measured gaps. They were 0.91 and 0.93 eV off (root mean square). Half of the valence offsets were within 0.38 eV, but 19 missed by over 1 eV, and the worst by 3.9 eV. Sorted afterwards, those with a face that is said to be made neutral by a partly filled plane, or with a warning of a field, did no better than predicting no change, and those with a gap of over 6 eV were about 1.2 eV off. The work and the dipole are unchecked. About a fifth of the library was added after this comparison: most of its magnets, ordered alloys and semimetals, every crystal of over 24 atoms, and those with Pr, Nd or a noble gas.", "properties": {"valence offset": {"bar": "missed, with a mean error in a change of 0.92 eV, against a bar of 0.35 and 1.76 for predicting no change", "least_change_taken_as_resolved": "0.95 eV"}, "conduction offset": {"bar": "missed, with a mean error in a change of 0.70 eV, against a bar of 0.35 and 1.42 for predicting no change", "least_change_taken_as_resolved": "0.95 eV"}}}, "warnings": ["Nothing tests how far the two crystals would react in time, or whether this interface could be grown. Other faces, endings or oxygen contents can give very different values."], "caution": "Some of these results are doubtful; see the notes after them.", "substrate": {"formula": "FeSi2", "space_group": "Cmce", "lattice_lengths_A": [9.8, 7.695, 7.743], "face": "(110)", "cells_in_the_ending": 1, "outer_planes_before_relaxing": "Si₂, FeSi₂ at 0.5 Å, Fe at 0.8 Å, Fe₂Si at 1.4 Å", "on_the_relaxed_bare_face": "each element's outermost atom lies at a depth of 0.0 Å for Si and 0.5 Å for Fe", "hse06_gap_eV": 1.62, "r2scan_rvv10_gap_without_spin_orbit_coupling_eV": 0.97, "spin_orbit_coupling_included": false, "bare_ionisation_energy_eV": 5.35, "bare_electron_affinity_eV": 3.73}, "film": {"formula": "Cu3PSe4", "space_group": "Pmn2_1", "lattice_lengths_A": [7.638, 6.639, 6.357], "face": "(010)", "cells_in_the_ending": 1, "outer_planes_before_relaxing": "Cu₂Se₂, CuPSe₂ at 1.2 Å", "on_the_relaxed_bare_face": "each element's outermost atom lies at a depth of 0.0 Å for Se, 0.9 Å for Cu and 1.1 Å for P", "note": "The lattice lengths are the unstrained crystal's, and the bare levels the strained film's.", "hse06_gap_eV": 1.07, "r2scan_rvv10_gap_without_spin_orbit_coupling_eV": 0.37, "spin_orbit_coupling_included": true, "bare_ionisation_energy_eV": 5.28, "bare_electron_affinity_eV": 4.21}, "fit": "1 cell of Cu₃PSe₄(010) on 1 of FeSi₂(110), with [001] along [1-10], in 48.2 Å² and 160 atoms; the film is strained by +1.4% and −2.0% in the plane and +0.2% along its normal", "values": {"valence_offset_eV": -0.21, "conduction_offset_eV": -0.76, "work_of_separation_J_per_m2": 1.37, "shortest_distance_across_A": 2.34, "interface_dipole_eV": -0.28, "alignment": "staggered (type II), with the lower conduction edge in Cu₃PSe₄ and the higher valence edge in FeSi₂"}, "standard_errors": {}, "definitions": {"valence_offset_eV": "The film's valence edge less the substrate's.", "conduction_offset_eV": "The film's conduction edge less the substrate's.", "work_of_separation_J_per_m2": "The energy to part the interface into two relaxed slabs, with the film still strained.", "shortest_distance_across_A": "The shortest distance between an atom of the substrate and one of the film.", "interface_dipole_eV": "How far joining raises the film's levels against the substrate's, from where a common vacuum level puts them."}, "search": ["the learned potential PET-MAD, with D3's dispersion, relaxed 32 placings, and has a work of separation of 1.53 J/m² for this one", "FeSi₂ ends, before relaxing and in one cell of its face, in Si₂, FeSi₂ at 0.5 Å, Fe at 0.8 Å, Fe₂Si at 1.4 Å", "Cu₃PSe₄ ends, before relaxing and in one cell of its face, in Cu₂Se₂, CuPSe₂ at 1.2 Å"], "other_endings": [], "bonding": "shortest distance across 2.34 Å (Se–Si, the film's atom first); contacts within 1.17 times their covalent radii and 0.7 Å of both atoms' shortest: Se–Si 4.1 per nm² at 2.34–2.38 Å, Cu–Si 6.2 per nm² at 2.37–2.51 Å, Se–Fe 2.1 per nm² at 2.46 Å, Cu–Fe 4.1 per nm² at 2.54–2.56 Å", "structure": {"cell_A": [[6.23, 0.0, 0.0], [0.0, 7.743, 0.0], [0.0, 0.0, 64.0]], "symbols": "Si Si Si Si Fe Fe Fe Fe Si Si Si Si Si Si Si Si Fe Fe Fe Fe Si Si Si Si Si Si Si Si Fe Fe Fe Fe Si Si Si Si Si Si Si Si Fe Fe Fe Fe Si Si Si Si Si Si Si Si Fe Fe Fe Fe Si Si Si Si Si Si Si Si Fe Fe Fe Fe Si Si Si Si Si Si Si Si Fe Fe Fe Fe Si Si Si Si Si Si Si Si Fe Fe Fe Fe Si Si Si Si Se Se Cu Cu Se P Cu Se Se Cu P Se Cu Cu Se Se Se Se Cu Cu Se P Cu Se Se Cu P Se Cu Cu Se Se Se Se Cu Cu Se P Cu Se Se Cu P Se Cu Cu Se Se Se Se Cu Cu Se P Cu Se Se Cu P Se Cu Cu Se Se", "substrate_atoms": 96, "positions_from_the_learned_potential_A": [[4.79, 2.15, 7.33], [1.73, 3.49, 7.37], [2.01, 7.4, 7.53], [5.18, 5.65, 7.66], [0.63, 1.52, 7.93], [4.27, 0.04, 8.05], [3.74, 3.92, 8.4], [1.19, 5.39, 8.52], [2.83, 1.77, 8.65], [6.02, 3.58, 8.83], [0.03, 7.35, 9.07], [3.28, 6.03, 9.19], [0.87, 1.77, 10.2], [4.13, 0.38, 10.3], [4.34, 4.26, 10.58], [1.3, 5.98, 10.72], [2.97, 2.41, 10.9], [0.38, 3.87, 11.04], [6.11, 7.74, 11.42], [3.51, 6.28, 11.56], [5.2, 2.11, 11.69], [2.15, 0.37, 11.84], [2.37, 4.25, 12.14], [5.62, 5.63, 12.22], [3.25, 2.11, 13.21], [0.27, 3.49, 13.31], [0.49, 7.36, 13.59], [3.67, 5.63, 13.75], [5.35, 1.45, 13.88], [2.76, 0.0, 14.03], [2.25, 3.87, 14.43], [5.89, 5.32, 14.57], [1.34, 1.76, 14.7], [4.52, 3.49, 14.86], [4.74, 7.36, 15.15], [1.77, 5.99, 15.24], [5.62, 1.76, 16.24], [2.64, 0.38, 16.33], [2.87, 4.26, 16.62], [6.04, 5.99, 16.78], [1.5, 2.42, 16.91], [5.14, 3.87, 17.05], [4.63, 0.0, 17.45], [2.04, 6.29, 17.6], [3.72, 2.11, 17.73], [0.67, 0.38, 17.89], [0.89, 4.26, 18.17], [4.14, 5.63, 18.27], [1.77, 2.11, 19.26], [5.02, 3.49, 19.36], [5.24, 7.36, 19.65], [2.19, 5.63, 19.8], [3.87, 1.45, 19.93], [1.29, 0.0, 20.08], [0.77, 3.87, 20.48], [4.41, 5.32, 20.62], [6.1, 1.76, 20.76], [3.04, 3.49, 20.91], [3.27, 7.36, 21.2], [0.29, 5.99, 21.3], [4.14, 1.76, 22.29], [1.17, 0.38, 22.39], [1.39, 4.26, 22.67], [4.57, 5.99, 22.83], [0.02, 2.42, 22.96], [3.66, 3.87, 23.1], [3.15, 0.0, 23.51], [0.56, 6.29, 23.65], [2.24, 2.11, 23.78], [5.42, 0.38, 23.94], [5.64, 4.26, 24.22], [2.67, 5.63, 24.32], [0.29, 2.11, 25.31], [3.55, 3.49, 25.4], [3.77, 7.37, 25.69], [0.71, 5.64, 25.84], [2.4, 1.46, 25.96], [6.02, 0.01, 26.11], [5.52, 3.87, 26.5], [2.93, 5.33, 26.63], [4.63, 1.77, 26.83], [1.57, 3.5, 26.92], [1.78, 7.37, 27.21], [5.02, 5.98, 27.33], [2.64, 1.74, 28.31], [5.92, 0.36, 28.45], [6.12, 4.22, 28.69], [3.04, 5.99, 28.85], [4.75, 2.35, 29.05], [2.16, 3.85, 29.05], [1.68, 7.71, 29.45], [5.25, 6.24, 29.61], [0.73, 2.18, 29.84], [3.95, 0.34, 29.99], [4.15, 4.27, 30.15], [1.11, 5.61, 30.25], [4.7, 1.88, 56.65], [4.7, 5.97, 56.67], [0.57, 2.06, 55.72], [0.56, 5.77, 55.73], [1.76, 0.04, 55.72], [4.02, 0.05, 55.51], [4.35, 3.93, 55.38], [1.83, 3.92, 55.15], [4.79, 0.05, 53.37], [0.95, 0.04, 53.46], [0.94, 3.92, 53.08], [4.92, 3.91, 53.06], [4.01, 1.93, 52.16], [4.01, 5.9, 52.17], [1.66, 2.05, 52.07], [1.65, 5.78, 52.07], [4.77, 1.91, 49.89], [4.77, 5.92, 49.9], [0.89, 2.02, 49.79], [0.89, 5.81, 49.79], [1.8, 0.04, 48.86], [4.05, 0.04, 48.81], [4.1, 3.92, 48.69], [1.71, 3.92, 48.62], [4.83, 0.05, 46.69], [0.98, 0.04, 46.62], [0.94, 3.92, 46.5], [4.92, 3.91, 46.46], [4.01, 1.94, 45.51], [4.0, 5.89, 45.52], [1.66, 2.05, 45.42], [1.65, 5.78, 45.41], [4.77, 1.91, 43.24], [4.77, 5.92, 43.25], [0.89, 2.02, 43.14], [0.89, 5.81, 43.14], [1.8, 0.04, 42.2], [4.05, 0.04, 42.16], [4.1, 3.92, 42.04], [1.71, 3.92, 41.97], [4.83, 0.05, 40.04], [0.98, 0.04, 39.97], [0.94, 3.92, 39.85], [4.92, 3.91, 39.8], [4.01, 1.94, 38.86], [4.0, 5.89, 38.87], [1.66, 2.05, 38.76], [1.65, 5.78, 38.76], [4.72, 1.88, 36.55], [4.69, 5.92, 36.54], [0.83, 2.02, 36.54], [0.8, 5.96, 36.53], [1.74, 0.11, 35.5], [4.01, 0.04, 35.41], [3.96, 3.88, 35.42], [1.6, 3.98, 35.51], [4.76, 0.06, 33.21], [0.85, 7.53, 33.35], [1.02, 3.53, 33.38], [4.94, 3.79, 33.23], [4.35, 2.1, 31.56], [4.36, 5.76, 31.96], [1.82, 1.09, 31.6], [1.83, 5.52, 32.5]], "relaxed_positions_A": [[4.79, 2.15, 7.33], [1.73, 3.49, 7.37], [2.01, 7.4, 7.53], [5.18, 5.65, 7.66], [0.63, 1.52, 7.93], [4.27, 0.04, 8.05], [3.74, 3.92, 8.4], [1.19, 5.39, 8.52], [2.83, 1.77, 8.65], [6.02, 3.58, 8.83], [0.03, 7.35, 9.07], [3.28, 6.03, 9.19], [0.87, 1.77, 10.2], [4.13, 0.38, 10.3], [4.34, 4.26, 10.58], [1.3, 5.98, 10.72], [2.97, 2.41, 10.9], [0.38, 3.87, 11.04], [6.11, 7.74, 11.42], [3.51, 6.28, 11.56], [5.2, 2.11, 11.69], [2.15, 0.37, 11.84], [2.37, 4.25, 12.14], [5.62, 5.63, 12.22], [3.25, 2.11, 13.21], [0.27, 3.49, 13.31], [0.49, 7.36, 13.59], [3.67, 5.63, 13.75], [5.35, 1.45, 13.88], [2.76, 0.0, 14.03], [2.25, 3.87, 14.43], [5.89, 5.32, 14.57], [1.34, 1.76, 14.7], [4.52, 3.49, 14.86], [4.74, 7.36, 15.15], [1.77, 5.99, 15.24], [5.62, 1.76, 16.24], [2.64, 0.38, 16.33], [2.87, 4.26, 16.62], [6.04, 5.99, 16.78], [1.5, 2.42, 16.91], [5.14, 3.87, 17.05], [4.63, 0.0, 17.45], [2.04, 6.29, 17.6], [3.72, 2.11, 17.73], [0.67, 0.38, 17.89], [0.89, 4.26, 18.17], [4.14, 5.63, 18.27], [1.77, 2.11, 19.26], [5.02, 3.49, 19.36], [5.24, 7.36, 19.65], [2.19, 5.63, 19.8], [3.87, 1.45, 19.93], [1.29, 0.0, 20.08], [0.77, 3.87, 20.48], [4.41, 5.32, 20.62], [6.1, 1.76, 20.76], [3.04, 3.49, 20.91], [3.27, 7.36, 21.2], [0.29, 5.99, 21.3], [4.14, 1.76, 22.29], [1.17, 0.38, 22.39], [1.39, 4.26, 22.67], [4.57, 5.99, 22.83], [0.02, 2.42, 22.96], [3.66, 3.87, 23.1], [3.15, 0.0, 23.51], [0.56, 6.29, 23.65], [2.24, 2.11, 23.78], [5.42, 0.38, 23.94], [5.64, 4.26, 24.22], [2.67, 5.63, 24.32], [0.29, 2.11, 25.32], [3.55, 3.48, 25.42], [3.77, 7.36, 25.7], [0.71, 5.63, 25.85], [2.4, 1.46, 25.99], [6.04, 0.0, 26.12], [5.53, 3.87, 26.54], [2.94, 5.32, 26.66], [4.62, 1.76, 26.84], [1.57, 3.49, 26.97], [1.79, 7.36, 27.24], [5.03, 5.99, 27.35], [2.65, 1.73, 28.35], [5.92, 0.37, 28.45], [6.16, 4.24, 28.73], [3.06, 6.0, 28.89], [4.76, 2.39, 29.05], [2.2, 3.84, 29.14], [1.68, 7.72, 29.49], [5.3, 6.27, 29.65], [0.7, 2.15, 29.84], [3.95, 0.36, 30.03], [4.22, 4.31, 30.18], [1.14, 5.64, 30.29], [4.68, 1.84, 56.75], [4.67, 5.93, 56.77], [0.54, 2.01, 55.82], [0.53, 5.73, 55.83], [1.74, -0.0, 55.82], [3.99, 0.01, 55.62], [4.32, 3.89, 55.48], [1.8, 3.87, 55.25], [4.76, 0.0, 53.47], [0.92, 0.0, 53.56], [0.92, 3.87, 53.19], [4.9, 3.87, 53.16], [3.99, 1.88, 52.26], [3.98, 5.86, 52.27], [1.63, 2.01, 52.17], [1.63, 5.74, 52.17], [4.74, 1.87, 50.0], [4.74, 5.88, 50.0], [0.87, 1.98, 49.89], [0.86, 5.77, 49.89], [1.78, 0.0, 48.96], [4.03, 0.0, 48.91], [4.07, 3.87, 48.79], [1.69, 3.87, 48.72], [4.8, 0.0, 46.79], [0.96, 0.0, 46.72], [0.91, 3.87, 46.6], [4.89, 3.87, 46.56], [3.98, 1.9, 45.62], [3.98, 5.85, 45.63], [1.63, 2.01, 45.52], [1.63, 5.74, 45.52], [4.74, 1.87, 43.34], [4.74, 5.88, 43.35], [0.87, 1.98, 43.24], [0.86, 5.77, 43.24], [1.78, 0.0, 42.3], [4.03, 0.0, 42.26], [4.07, 3.87, 42.14], [1.69, 3.87, 42.07], [4.8, 0.0, 40.14], [0.96, 0.0, 40.07], [0.91, 3.87, 39.95], [4.89, 3.87, 39.9], [3.98, 1.9, 38.96], [3.98, 5.85, 38.97], [1.63, 2.01, 38.86], [1.63, 5.74, 38.86], [4.71, 1.86, 36.67], [4.68, 5.87, 36.66], [0.82, 1.97, 36.63], [0.8, 5.91, 36.62], [1.72, 0.06, 35.57], [4.01, 0.0, 35.51], [3.97, 3.85, 35.5], [1.59, 3.93, 35.58], [4.73, 0.09, 33.29], [0.83, 7.59, 33.4], [0.99, 3.57, 33.43], [4.93, 3.82, 33.32], [4.37, 2.21, 31.56], [4.41, 5.82, 32.0], [1.8, 1.17, 31.65], [1.85, 5.56, 32.56]], "largest_force_eV_per_A": 0.068}, "notes_on_the_results": {"warnings": ["Alone, the slab of FeSi₂ has states deep in its gap, as a face that isn't fully reconstructed does. Its bare levels, the dipole and the work may therefore be far from a real surface's, and so may the line-up where the crystals hardly bond.", "The joined cell has next to no gap in r²SCAN, so the offsets depend on how the states there are filled."]}, "run_times": ["structure search with the learned potential PET-MAD and D3 (160 atoms): 421 s on 16 vCPUs (AMD EPYC).", "r²SCAN+rVV10 potentials and edges of a bulk crystal in our DFT code, 2 runs (16 to 24 atoms): 9 s each on 16 vCPUs (AMD EPYC).", "HSE06 band edges of a bulk crystal in our DFT code, 2 runs (16 to 24 atoms): 11 to 19 s each on 16 vCPUs (AMD EPYC).", "r²SCAN+rVV10 relaxation of a slab in our DFT code, 3 runs (64 to 160 atoms): 96 to 588 s each on 16 vCPUs (AMD EPYC).", "r²SCAN+rVV10 single point of a slab in our DFT code, 3 runs (64 to 160 atoms): 82 to 418 s each on 16 vCPUs (Intel Xeon)."]}